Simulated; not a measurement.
{"material": "Pm-3m ErMg(100) on P-43n Ag₃PO₄(100)", "family": "metals on semiconductors and insulators", "design": {"substrate": "Ag3PO4", "film": "ErMg", "fit": 1}, "method": "One abrupt interface between two stoichiometric slabs in vacuum, at 0 K, with the film strained to the substrate. Indices are on the axes of each space group's standard setting. Each crystal was relaxed beforehand in r²SCAN+rVV10 in VASP. The learned potential PET-MAD ranked its faces and endings, and with D3 chose the arrangement, and but for magnetic metals and some other magnets set the film's thinning and inner displacements and each slab's far face, which DFT holds as they are. r²SCAN+rVV10 in our DFT code (PAW, 480 eV, dipole correction) relaxed up to 6 Å on each side of the interface, and the same atoms of each slab alone, for up to three pairs of endings. The values are those of the pair with the highest work of separation less the cost of its two cuts, which is the potential's less what the bare slabs gain in DFT. Band edges are those of the unstrained bulk crystals in HSE06, plus any spin–orbit shift from r²SCAN in VASP, lined up by the atoms' potentials in each slab's middle, and followed to the interface along any field there.", "check_against_measurements": {"summary": "The barriers were compared with published measurements on 249 pairs, whatever face was measured and with a pair's two barriers related by its measured gap, and were 0.45 eV off for electrons and 0.53 for holes (root mean square), with the largest misses on wide gaps. Their differences between two substrates under one metal beat predicting none, though for electrons only narrowly without the gaps of over 5 eV, but those between two metals on one substrate didn't: they were 0.44 eV off against 0.38, though 70% of those measured at 0.2 eV or more had the right sign. The works were compared with those of 62 pairs, mostly from liquid drops on ceramics or glass and then raised by 28% (the median by which the solid metals' calculated surface energies exceed their liquids' measured surface tensions), and were 0.76 J/m² too high on average, most of all on nitrides, SiC and diamond, and their differences were worse than predicting none (1.04 against 0.54 J/m²). The dipole is unchecked. Where two metals' barriers were calculated to differ by 0.65 eV or more, the measured difference was typically a third of that, so a ranking of metals is the calculation's, and may not hold in real contacts. The 25 electron barriers that were calculated at 0.6 eV or less, with 1.5 eV or more for holes, were 0.5 eV too low on average. About a fifth of the library was added after this comparison: most of its magnets, ordered alloys and semimetals, every crystal of over 24 atoms, and those with Pr, Nd or a noble gas. Eleven electron barriers with those metals, seven of them Cr's, were then 0.77 eV off, or 0.43 without Cr on BN, which was 2.2 eV too low. Three more were stopped unfinished.", "properties": {"electron barrier": {"bar": "missed, with an error in a change of substrate of 0.63 eV, against a bar of 0.40 and 1.31 for predicting no change", "least_change_taken_as_resolved": "0.65 eV"}, "hole barrier": {"bar": "missed, with an error in a change of substrate of 0.80 eV, against a bar of 0.40 and 1.71 for predicting no change", "least_change_taken_as_resolved": "0.8 eV"}}, "failed": {"a barrier's change between two metals on one substrate": "an error of 0.44 eV, against a bar of 0.40 and 0.38 for predicting no change", "work of separation": "an error in a change of 1.04 J/m², against a bar of 0.45 and 0.54 for predicting no change"}}, "known_limit": "Against measurements of liquid metals on crystals with a gap, this method's works of separation did worse than predicting no change. They are those of ideal, clean faces, and can be many times the measured ones, above all on diamond, SiC and nitrides. Where our DFT code holds a lanthanide's 4f shell in the core, it uses pslibrary's PAW files with an added f projector. That projector was set by agreement with VASP, so a repeat in VASP isn't wholly independent.", "warnings": ["The 4f electrons of Er are held in the core, as for a trivalent atom, by pslibrary's PAW files with an added f projector that was set by agreement with VASP.", "Nothing tests how far the two crystals would react in time, or whether this interface could be grown. Other faces, endings or oxygen contents can give very different values."], "caution": "Some of these results are doubtful; see the notes after them.", "substrate": {"formula": "Ag3PO4", "space_group": "P-43n", "lattice_lengths_A": [5.982, 5.982, 5.982], "face": "(100)", "cells_in_the_ending": 2, "outer_planes_before_relaxing": "Ag, O₄ at 0.6 Å, Ag₄P₂ at 1.5 Å, O₄ at 2.4 Å", "on_the_relaxed_bare_face": "each element's outermost atom lies at a depth of 0.0 Å for Ag, 0.1 Å for O and 1.0 Å for P", "hse06_gap_eV": 1.77, "r2scan_rvv10_gap_without_spin_orbit_coupling_eV": 0.56, "spin_orbit_coupling_included": true, "bare_ionisation_energy_eV": 6.78, "bare_electron_affinity_eV": 5.01}, "film": {"formula": "ErMg", "space_group": "Pm-3m", "lattice_lengths_A": [3.749, 3.749, 3.749], "face": "(100)", "cells_in_the_ending": 1, "outer_planes_before_relaxing": "Er, Mg at 1.9 Å", "on_the_relaxed_bare_face": "each element's outermost atom lies at a depth of 0.0 Å for Er and 1.7 Å for Mg", "note": "The lattice lengths are the unstrained crystal's, and the bare levels the strained film's.", "bare_work_function_eV": 3.09}, "fit": "5 cells of ErMg(100) on 2 of Ag₃PO₄(100), with [02-1] along [011], in 71.6 Å² and 168 atoms; the film is strained by +0.9% and +0.9% in the plane and −1.1% along its normal", "values": {"electron_barrier_eV": 0.22, "hole_barrier_eV": 1.54, "work_of_separation_J_per_m2": 4.63, "shortest_distance_across_A": 2.18, "interface_dipole_eV": -2.15}, "standard_errors": {"electron_barrier_eV": 0.2, "hole_barrier_eV": 0.2, "interface_dipole_eV": 0.2}, "definitions": {"electron_barrier_eV": "The substrate's conduction edge less the Fermi level.", "hole_barrier_eV": "The Fermi level less the substrate's valence edge.", "work_of_separation_J_per_m2": "The energy to part the interface into two relaxed slabs, with the film still strained.", "shortest_distance_across_A": "The shortest distance between an atom of the substrate and one of the film.", "interface_dipole_eV": "How far joining raises the film's levels against the substrate's, from where a common vacuum level puts them.", "standard_errors": "Rough allowances for tied endings, a field in a slab, charge in r²SCAN's bands or a semimetal's gap on the k-mesh. They aren't statistical, and leave out the method's own error."}, "search": ["the learned potential PET-MAD, with D3's dispersion, relaxed 32 placings of 2 pairs of endings, and has a work of separation of 4.16 J/m² for this one", "Ag₃PO₄(100) is made neutral by a partly filled outer plane, and ends, before relaxing and in 2 cells of its face, in Ag, O₄ at 0.6 Å, Ag₄P₂ at 1.5 Å, O₄ at 2.4 Å", "ErMg ends, before relaxing and in one cell of its face, in Er, Mg at 1.9 Å", "the potential has no spin, and was given Y in place of Er"], "other_endings": ["in the same DFT with ErMg ending in Mg, Er at 1.9 Å, which ranks 0.76 J/m² behind: electron barrier 0.05 eV, hole barrier 1.72 eV, dipole −1.46 eV and work of separation 3.90 J/m², with a bare work function of 3.59 eV for ErMg and Mg–O nearest across (its joined cell's furthest atom, of Ag, moved 4.73 Å; less sure, for charge in r²SCAN's own bands, a rearranged joined cell and the start of a reaction or of mixing)"], "bonding": "shortest distance across 2.18 Å (Er–O, the film's atom first); contacts within 1.17 times their covalent radii and 0.7 Å of both atoms' shortest: Er–O 16.8 per nm² at 2.18–2.41 Å, Er–Ag 5.6 per nm² at 2.73–2.87 Å, Mg–Ag 4.2 per nm² at 2.88–3.31 Å", "structure": {"cell_A": [[5.982, 5.982, 0.0], [-5.982, 5.982, 0.0], [0.0, 0.0, 51.2]], "symbols": "Ag O O O O Ag Ag P Ag Ag P O O O O Ag Ag O O O O Ag Ag P Ag Ag P O O O O Ag Ag O O O O Ag Ag P Ag Ag P O O O O Ag Ag O O O O Ag Ag P Ag Ag P O O O O Ag Ag O O O O Ag Ag P Ag Ag P O O O O Ag Ag O O O O Ag Ag P Ag Ag P O O O O Ag Ag O O O O Ag Ag P Ag Ag P O O O O Ag Ag O O O O Ag Ag P Ag Ag P O O O O Ag Mg Er Mg Er Mg Er Mg Er Mg Er Mg Er Mg Er Mg Er Mg Er Mg Er Mg Er Mg Er Mg Er Mg Er Mg Er Mg Er Mg Er Mg Er Mg Er Mg Er", "substrate_atoms": 128, "positions_from_the_learned_potential_A": [[2.97, 5.97, 6.56], [2.2, 4.0, 6.66], [-1.96, 8.13, 6.71], [1.96, 9.79, 6.72], [3.77, 7.93, 6.66], [-0.01, 10.33, 7.65], [0.01, 7.54, 7.64], [-2.92, 8.98, 7.51], [0.11, 4.35, 7.61], [-0.11, 1.56, 7.61], [2.92, 8.94, 7.52], [-2.1, 9.85, 8.54], [2.02, 2.11, 8.29], [-2.01, 3.83, 8.29], [2.1, 8.08, 8.56], [2.99, 5.97, 9.37], [-2.99, 5.97, 9.0], [0.89, 5.08, 9.76], [-0.94, 6.82, 9.75], [-5.04, 5.12, 9.76], [5.09, 6.86, 9.75], [-1.57, 8.96, 10.63], [1.49, 2.96, 10.54], [-5.95, 5.99, 10.65], [-1.59, 3.01, 10.54], [1.47, 8.96, 10.64], [-0.04, 5.95, 10.65], [-0.85, 11.07, 11.55], [0.9, 0.95, 11.53], [-0.91, 5.02, 11.53], [0.84, 6.85, 11.54], [2.99, 5.98, 12.14], [-2.99, 5.98, 12.14], [2.1, 3.88, 12.74], [-2.1, 8.08, 12.74], [-3.88, 3.88, 12.74], [-2.1, 2.1, 12.74], [-0.0, 10.47, 13.64], [0.0, 7.48, 13.64], [2.99, 2.99, 13.64], [-0.0, 4.49, 13.64], [0.0, 1.5, 13.64], [-2.99, 2.99, 13.64], [3.88, 3.88, 14.53], [-3.88, 8.08, 14.53], [-2.1, 3.88, 14.53], [2.1, 8.08, 14.53], [2.99, 5.98, 15.13], [-2.99, 5.98, 15.13], [0.89, 5.09, 15.74], [-0.89, 6.88, 15.74], [-5.09, 5.09, 15.74], [-0.89, 0.89, 15.74], [-1.5, 8.97, 16.63], [1.5, 2.99, 16.63], [0.0, 0.0, 16.63], [-1.5, 2.99, 16.63], [1.5, 8.97, 16.63], [0.0, 5.98, 16.63], [5.09, 5.09, 17.52], [0.89, 0.89, 17.52], [-0.89, 5.09, 17.52], [0.89, 6.88, 17.52], [2.99, 5.98, 18.12], [-2.99, 5.98, 18.12], [2.1, 3.88, 18.73], [-2.1, 8.08, 18.73], [-3.88, 3.88, 18.73], [-2.1, 2.1, 18.73], [-0.0, 10.47, 19.62], [0.0, 7.48, 19.62], [2.99, 2.99, 19.62], [-0.0, 4.49, 19.62], [0.0, 1.5, 19.62], [-2.99, 2.99, 19.62], [3.88, 3.88, 20.51], [-3.88, 8.08, 20.51], [-2.1, 3.88, 20.51], [2.1, 8.08, 20.51], [2.99, 5.98, 21.12], [-2.99, 5.98, 21.12], [0.89, 5.09, 21.72], [-0.89, 6.88, 21.72], [-5.09, 5.09, 21.72], [-0.89, 0.89, 21.72], [-1.5, 8.97, 22.61], [1.5, 2.99, 22.61], [0.0, 0.0, 22.61], [-1.5, 2.99, 22.61], [1.5, 8.97, 22.61], [0.0, 5.98, 22.61], [5.09, 5.09, 23.5], [0.89, 0.89, 23.5], [-0.89, 5.09, 23.5], [0.89, 6.88, 23.5], [2.99, 5.98, 24.11], [-2.99, 5.98, 24.11], [2.05, 3.81, 24.76], [-1.98, 8.1, 24.76], [2.03, 9.82, 24.75], [-2.0, 2.17, 24.77], [-0.02, 10.2, 25.55], [0.07, 7.33, 25.75], [-2.98, 8.92, 25.63], [0.02, 4.24, 25.68], [0.1, 1.24, 25.71], [-2.94, 3.06, 25.65], [3.87, 3.94, 26.49], [-3.81, 7.98, 26.51], [-2.08, 4.06, 26.43], [2.2, 8.13, 26.6], [2.96, 5.98, 26.84], [-2.88, 6.08, 27.56], [2.12, 4.38, 29.12], [0.46, 5.68, 27.65], [5.13, 6.7, 27.78], [-1.57, 2.42, 29.66], [0.23, 9.15, 30.38], [-1.15, 8.44, 28.18], [-0.98, 1.03, 29.22], [-2.72, 4.57, 29.82], [1.32, 9.82, 27.98], [0.96, 5.34, 29.06], [4.05, 6.06, 30.04], [0.37, 1.03, 30.01], [-0.21, 4.73, 29.95], [1.26, 6.62, 29.94], [-3.1, 7.44, 29.94], [-3.4, 7.8, 44.64], [-1.01, 6.6, 42.68], [-3.4, 7.8, 40.77], [-1.0, 6.6, 38.89], [-3.4, 7.8, 37.04], [-0.97, 6.58, 35.11], [-3.25, 7.87, 33.13], [-0.8, 6.52, 31.23], [1.39, 5.41, 44.64], [3.78, 4.21, 42.68], [1.39, 5.41, 40.77], [3.78, 4.21, 38.89], [1.39, 5.41, 37.04], [3.8, 4.15, 35.22], [1.59, 5.37, 33.32], [3.61, 4.13, 30.84], [4.97, 6.6, 44.64], [-4.6, 5.41, 42.68], [4.98, 6.61, 40.77], [-4.59, 5.41, 38.89], [4.98, 6.6, 37.04], [-4.6, 5.45, 35.15], [4.8, 6.53, 33.41], [-4.7, 5.59, 31.5], [-2.2, 4.21, 44.64], [0.19, 3.01, 42.68], [-2.2, 4.21, 40.77], [0.19, 3.01, 38.89], [-2.2, 4.21, 37.04], [0.19, 3.0, 35.07], [-2.24, 4.23, 33.18], [0.14, 2.96, 31.21], [0.19, 9.0, 44.64], [2.58, 7.8, 42.68], [0.19, 9.0, 40.77], [2.58, 7.8, 38.89], [0.19, 9.0, 37.04], [2.53, 7.86, 35.15], [0.13, 9.02, 33.15], [2.73, 7.8, 31.06]], "relaxed_positions_A": [[2.97, 5.97, 6.56], [2.2, 4.0, 6.66], [-1.96, 8.13, 6.71], [1.96, 9.79, 6.72], [3.77, 7.93, 6.66], [-0.01, 10.33, 7.65], [0.01, 7.54, 7.64], [-2.92, 8.98, 7.51], [0.11, 4.35, 7.61], [-0.11, 1.56, 7.61], [2.92, 8.94, 7.52], [-2.1, 9.85, 8.54], [2.02, 2.11, 8.29], [-2.01, 3.83, 8.29], [2.1, 8.08, 8.56], [2.99, 5.97, 9.37], [-2.99, 5.97, 9.0], [0.89, 5.08, 9.76], [-0.94, 6.82, 9.75], [-5.04, 5.12, 9.76], [5.09, 6.86, 9.75], [-1.57, 8.96, 10.63], [1.49, 2.96, 10.54], [-5.95, 5.99, 10.65], [-1.59, 3.01, 10.54], [1.47, 8.96, 10.64], [-0.04, 5.95, 10.65], [-0.85, 11.07, 11.55], [0.9, 0.95, 11.53], [-0.91, 5.02, 11.53], [0.84, 6.85, 11.54], [2.99, 5.98, 12.14], [-2.99, 5.98, 12.14], [2.1, 3.88, 12.74], [-2.1, 8.08, 12.74], [-3.88, 3.88, 12.74], [-2.1, 2.1, 12.74], [0.0, 10.47, 13.64], [0.0, 7.48, 13.64], [2.99, 2.99, 13.64], [0.0, 4.49, 13.64], [0.0, 1.5, 13.64], [-2.99, 2.99, 13.64], [3.88, 3.88, 14.53], [-3.88, 8.08, 14.53], [-2.1, 3.88, 14.53], [2.1, 8.08, 14.53], [2.99, 5.98, 15.13], [-2.99, 5.98, 15.13], [0.89, 5.09, 15.74], [-0.89, 6.88, 15.74], [-5.09, 5.09, 15.74], [-0.89, 0.89, 15.74], [-1.5, 8.97, 16.63], [1.5, 2.99, 16.63], [0.0, 0.0, 16.63], [-1.5, 2.99, 16.63], [1.5, 8.97, 16.63], [0.0, 5.98, 16.63], [5.09, 5.09, 17.52], [0.89, 0.89, 17.52], [-0.89, 5.09, 17.52], [0.89, 6.88, 17.52], [2.99, 5.98, 18.12], [-2.99, 5.98, 18.12], [2.1, 3.88, 18.73], [-2.1, 8.08, 18.73], [-3.88, 3.88, 18.73], [-2.1, 2.1, 18.73], [0.0, 10.47, 19.62], [0.0, 7.48, 19.62], [2.99, 2.99, 19.62], [0.0, 4.49, 19.62], [0.0, 1.5, 19.62], [-2.99, 2.99, 19.62], [3.88, 3.88, 20.51], [-3.88, 8.08, 20.51], [-2.1, 3.88, 20.51], [2.1, 8.08, 20.51], [2.99, 5.98, 21.12], [-2.99, 5.98, 21.12], [0.89, 5.09, 21.72], [-0.89, 6.88, 21.72], [-5.09, 5.09, 21.72], [-0.89, 0.89, 21.72], [-1.5, 8.97, 22.61], [1.5, 2.99, 22.61], [0.0, 0.0, 22.61], [-1.5, 2.99, 22.61], [1.5, 8.97, 22.61], [0.0, 5.98, 22.61], [5.09, 5.09, 23.5], [0.89, 0.89, 23.5], [-0.89, 5.09, 23.5], [0.89, 6.88, 23.5], [2.99, 5.98, 24.11], [-2.99, 5.98, 24.11], [2.09, 3.81, 24.73], [-1.98, 8.09, 24.76], [2.05, 9.82, 24.76], [-2.0, 2.16, 24.72], [-0.07, 10.3, 25.56], [0.07, 7.38, 25.81], [-3.0, 8.9, 25.63], [0.04, 4.32, 25.63], [0.02, 1.36, 25.69], [-2.91, 3.04, 25.63], [3.82, 3.87, 26.55], [-3.86, 7.94, 26.47], [-2.05, 4.03, 26.44], [2.27, 8.07, 26.57], [3.16, 6.0, 26.8], [-2.72, 6.06, 27.48], [1.89, 4.12, 29.77], [1.02, 5.4, 27.69], [5.24, 6.6, 27.84], [-1.52, 2.32, 29.66], [0.32, 9.25, 30.26], [-1.17, 8.39, 28.19], [-0.99, 0.9, 29.27], [-2.84, 4.54, 29.84], [1.29, 9.93, 27.9], [1.0, 5.26, 29.16], [3.94, 5.97, 29.97], [0.31, 0.89, 30.14], [-0.37, 4.83, 29.78], [1.25, 6.58, 29.97], [-3.13, 7.44, 29.87], [-3.39, 7.82, 44.38], [-0.99, 6.63, 42.42], [-3.38, 7.82, 40.51], [-0.99, 6.63, 38.63], [-3.38, 7.82, 36.78], [-1.0, 6.6, 34.98], [-3.28, 7.85, 33.12], [-0.82, 6.6, 31.1], [1.4, 5.43, 44.38], [3.79, 4.23, 42.42], [1.4, 5.43, 40.51], [3.8, 4.23, 38.63], [1.4, 5.43, 36.78], [3.83, 4.2, 35.02], [1.47, 5.44, 33.29], [3.69, 4.1, 31.07], [4.99, 6.63, 44.38], [-4.58, 5.43, 42.42], [4.99, 6.63, 40.51], [-4.58, 5.43, 38.63], [4.99, 6.63, 36.78], [-4.57, 5.45, 35.05], [4.85, 6.62, 33.34], [-4.67, 5.57, 31.58], [-2.19, 4.24, 44.38], [0.2, 3.04, 42.42], [-2.19, 4.24, 40.51], [0.21, 3.04, 38.63], [-2.19, 4.23, 36.78], [0.23, 3.0, 34.9], [-2.17, 4.22, 33.06], [0.24, 3.02, 30.98], [0.2, 9.02, 44.38], [2.6, 7.82, 42.42], [0.2, 9.02, 40.51], [2.6, 7.82, 38.63], [0.21, 9.02, 36.78], [2.55, 7.89, 35.01], [0.18, 8.98, 33.12], [2.73, 7.78, 31.02]], "largest_force_eV_per_A": 0.028}, "notes_on_the_results": {"warnings": ["Ag₃PO₄'s bare levels, and so the dipole, are those of its partly filled plane, and may be far from a real surface's. So may the line-up, where the crystals hardly bond.", "The Fermi level has reached r²SCAN's own conduction band, whose carriers hold it back, so the barriers are less sure. The edges are read just behind the relaxed atoms.", "The joined cell has rearranged, moving an atom of Ag in Ag₃PO₄ by 3.4 Å, and another search could end elsewhere.", "The crystals have begun to react or mix, and the values include that. These atoms have lost at least half of their shortest bonds to their own crystal, and are bonded to the other: 2 Ag of Ag₃PO₄ (from O to Er)."]}, "run_times": ["structure search with the learned potential PET-MAD and D3 (168 atoms): 870 s on 16 vCPUs (AMD EPYC).", "r²SCAN+rVV10 potentials and edges of a bulk crystal in our DFT code (16 atoms): 12 s on 16 vCPUs (Intel Xeon).", "HSE06 band edges of a bulk crystal in our DFT code (16 atoms): 15 s on 16 vCPUs (AMD EPYC).", "r²SCAN+rVV10 relaxation of a slab in our DFT code, 5 runs (40 to 168 atoms): 38 to 938 s each on 16 vCPUs (AMD EPYC, Intel Xeon).", "r²SCAN+rVV10 single point of a slab in our DFT code, 5 runs (40 to 168 atoms): 44 to 549 s each on 16 vCPUs (AMD EPYC, Intel Xeon)."]}